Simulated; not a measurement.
{"property": "how strain changes a point defect's energies", "host": "bixbyite Y2O3", "formula": "Y2O3", "defect": "an interstitial O paired with an interstitial O", "symbol": "O_i–O_i", "method": "Plane-wave PAW DFT, in a supercell of 160 sites with one k-point away from Γ, Gaussian smearing of 0.01 eV and no symmetry, at 0 K and without vibrations, dispersion or spin–orbit coupling. Each charge starts from its own lowest site, structure and spin, which a search of many sites, rebonded shapes and random moves had found in r²SCAN and HSE06, without strain and with an older build. HSE06 relaxed the atoms to 0.005 eV/Å without strain, and to 0.01 at each strain of the series. DD-r²SCAN and r²SCAN each moved the atoms again, without strain. Each method has its own lattice and elastic constants, and its cutoff's middle is 510 eV in HSE06, 570 eV in DD-r²SCAN and 570 eV in r²SCAN. DD-r²SCAN is a dielectric-dependent global hybrid on r²SCAN, whose 26.7% of exact exchange is the inverse of r²SCAN's optical permittivity. Each relaxed cell was searched for lower electronic states, with an open shell's net spin held. A strained one starts from the unstrained structure and magnetic order, so another form may come lower under strain. Dipoles come from the stress less the perfect supercell's, averaged over the defect's own symmetry. Charged formation energies have Kumagai and Oba's correction, with r²SCAN's static permittivity and its slope in the strain. Their dipoles take the band edge's own slope, in place of the program's estimated offset.", "known_error": "Against measurements, and as a share of their mean size, HSE06 missed the volumes of 12 dopants in Si, Ge, GaAs and diamond by 20% on average, the pressure shifts of 16 levels in Si, Ge, GaAs and InP by 19%, and the traceless dipoles of 6 defects in Si and diamond by 26%, with every clear sign right. Most of those levels' shifts are largely the band's own. No other host was checked, and so no oxide or nitride.", "definitions": "Strain and stress are positive in tension. The conventional cell's a lies along x and its b in the plane of x and y, and tensors are listed as xx, yy, zz, yz, xz and xy. The elastic dipole is minus the formation energy's slope in the strain, with the atoms' chemical potentials fixed. The relaxation volume is that energy's slope in the pressure, where 1 Å³ is 6.24 meV/GPa. It's the crystal's change of volume at a fixed number of sites. An atom's listed neighbours are only its nearest, and may leave out bonds that are over about a tenth longer. A charged defect's values depend on where its electrons go, and have the Fermi level tied to the valence band's top unless they name the conduction band. Where a strain splits either edge, dipoles and slopes take its mean, while the series takes the highest valence state and the lowest conduction one. Under biaxial strain the crystal is a film on the named plane with a free face, and under uniaxial stress a bar along the named direction with free sides, both by linear elasticity. Slopes are for the printed orientation under each equivalent plane or direction. The series takes at each sign the one that lowers the energy most, as if the defect could turn. Each charge is oriented and turned by itself, so the difference of two charges' printed slopes needn't be a level's. The values hold only for the printed form and its copies under the host's symmetry. Any form on an unlike site or along an unlike bond wasn't strained, though it can lie close in energy and have slopes of the other sign.", "notes": ["At the charge +2: In the search this pair lay above its separated parts at every Fermi level, so it isn't bound, and would last only while they can't move.", "By the search it can also take the charge -4, at which it wasn't strained.", "All the methods share a supercell and k-point that needn't have the host's symmetry. Where an unpaired electron has nearly equal orbitals to choose from, that can pick one or turn the dipole."], "host_crystal": {"space_group": "Ia-3", "a_b_c_Å": {"HSE06": [10.587, 10.587, 10.587], "DD-r²SCAN": [10.566, 10.566, 10.566], "r²SCAN": [10.609, 10.609, 10.609]}, "volume_per_atom_Å3": {"HSE06": 14.83, "DD-r²SCAN": 14.75, "r²SCAN": 14.93}, "bulk_modulus_GPa": {"HSE06": 149, "DD-r²SCAN": 156, "r²SCAN": 149}, "elastic_constants_in_HSE06_GPa": {"C11": 226, "C12": 110, "C44": 76}, "band_gap_eV": {"HSE06": 5.69, "DD-r²SCAN": 6.87, "r²SCAN": 4.67}, "gap_under_pressure_meV_per_GPa": {"HSE06": 28.9, "DD-r²SCAN": 29.2, "r²SCAN": 27.2}, "dipole_to_add_per_unit_charge_for_the_conduction_band_in_HSE06_eV": [4.3, 4.3, 4.3, 0.0, 0.0, 0.0]}, "states": [{"charge": 2, "net_spin_μB": 2, "structure_in_HSE06": {"point_group_within_0.04_Å": "1", "in_words": "One O lies between the sites, with 1 O at 1.30 Å and 2 Y at 2.31 to 2.34 Å. One O lies between the sites, with 1 O at 1.31 Å and 2 Y at 2.31 Å. The host's other largest moves are O by 0.53 Å, Y by 0.48 Å, O by 0.44 Å and Y by 0.38 Å. The largest moments, in μB, are 0.53 on O, 0.50 on O, 0.39 on O and 0.35 on O.", "nearest_atoms_Å": ["O -0.55 1.23 0.46", "O 0.55 -1.23 -0.46", "O 0.51 1.99 0.40", "O 1.15 -0.97 0.68", "Y 2.05 0.46 -0.95", "Y -0.66 -0.25 2.24", "Y -1.04 -2.91 -0.53", "Y -0.89 2.73 -1.30"]}, "Bader_charges_and_volumes_in_HSE06": "O -0.38 e and 11.5 Å³; O -0.37 e and 11.5 Å³; the perfect host's O -1.49 e and 16.2 Å³; the perfect host's Y +2.23 e and 12.8 Å³", "elastic_dipole_eV": {"HSE06": [16.8, 18.5, 19.8, -5.3, 1.5, 3.5], "DD-r²SCAN": [16.7, 18.5, 19.7, -5.5, 1.5, 3.5], "r²SCAN": [15.1, 17.2, 19.0, -5.2, 1.5, 3.6]}, "relaxation_volume_Å3": {"HSE06": 19.7, "DD-r²SCAN": 18.8, "r²SCAN": 18.4}, "relaxation_volume_with_the_Fermi_level_at_the_conduction_band_Å3": {"HSE06": 29.0, "DD-r²SCAN": 28.1, "r²SCAN": 27.1}, "slopes_of_the_formation_energy": {"meV_per_%_of_biaxial_strain": {"(0 0 1)": {"HSE06": -159, "DD-r²SCAN": -155, "r²SCAN": -133}, "(0 1 0)": {"HSE06": -185, "DD-r²SCAN": -180, "r²SCAN": -168}, "(1 0 0)": {"HSE06": -219, "DD-r²SCAN": -215, "r²SCAN": -209}}, "meV_per_%_of_strain_under_uniaxial_stress": {"[1 1 0]": {"HSE06": -106, "DD-r²SCAN": -105, "r²SCAN": -96}, "[1 -1 0]": {"HSE06": -22, "DD-r²SCAN": -20, "r²SCAN": -11}, "[1 0 -1]": {"HSE06": -56, "DD-r²SCAN": -55, "r²SCAN": -50}, "[1 0 1]": {"HSE06": -92, "DD-r²SCAN": -90, "r²SCAN": -86}, "[0 1 -1]": {"HSE06": -152, "DD-r²SCAN": -152, "r²SCAN": -147}, "[0 1 1]": {"HSE06": -24, "DD-r²SCAN": -21, "r²SCAN": -22}}}}, {"charge": 1, "net_spin_μB": 1, "structure_in_HSE06": {"point_group_within_0.04_Å": "1", "in_words": "One O has 1 O at 1.45 Å and 3 Y at 2.21 to 2.36 Å, and lies 0.84 Å from a site of O, which in the perfect crystal has 4 neighbours at a mean 2.28 Å. One O has 1 O at 1.45 Å and 3 Y at 2.23 to 2.43 Å, and lies 0.71 Å from a site of O, which in the perfect crystal has 4 neighbours at a mean 2.28 Å. One O lies between the sites, with 1 O at 1.31 Å and 2 Y at 2.30 to 2.32 Å. The host's other largest moves are O by 0.56 Å and Y by 0.38 Å. The largest moments, in μB, are 0.51 on O and 0.36 on O.", "nearest_atoms_Å": ["O 0.32 1.60 0.22", "O -0.55 0.45 0.29", "O 0.23 -2.04 -0.51", "O 0.90 -1.82 0.59", "Y -1.28 2.02 -1.24", "Y -1.02 -0.80 2.08", "Y 1.58 1.99 2.02", "Y -1.47 -3.59 -0.54", "Y 1.49 -0.14 -0.89"]}, "Bader_charges_and_volumes_in_HSE06": "O -0.76 e and 11.6 Å³; O -0.79 e and 12.6 Å³; O -0.39 e and 11.3 Å³", "elastic_dipole_eV": {"HSE06": [14.1, 17.9, 16.8, -5.3, 3.1, 4.3], "DD-r²SCAN": [14.1, 17.9, 16.9, -5.5, 3.2, 4.4], "r²SCAN": [13.1, 17.3, 16.2, -5.2, 3.5, 4.0]}, "relaxation_volume_Å3": {"HSE06": 17.5, "DD-r²SCAN": 16.7, "r²SCAN": 16.7}, "relaxation_volume_with_the_Fermi_level_at_the_conduction_band_Å3": {"HSE06": 22.1, "DD-r²SCAN": 21.4, "r²SCAN": 21.1}, "slopes_of_the_formation_energy": {"meV_per_%_of_biaxial_strain": {"(0 0 1)": {"HSE06": -155, "DD-r²SCAN": -152, "r²SCAN": -141}, "(0 1 0)": {"HSE06": -134, "DD-r²SCAN": -131, "r²SCAN": -119}, "(1 0 0)": {"HSE06": -209, "DD-r²SCAN": -208, "r²SCAN": -203}}, "meV_per_%_of_strain_under_uniaxial_stress": {"[1 1 0]": {"HSE06": -113, "DD-r²SCAN": -114, "r²SCAN": -105}, "[1 -1 0]": {"HSE06": -11, "DD-r²SCAN": -9, "r²SCAN": -8}, "[1 0 -1]": {"HSE06": -17, "DD-r²SCAN": -15, "r²SCAN": -6}, "[1 0 1]": {"HSE06": -91, "DD-r²SCAN": -91, "r²SCAN": -90}, "[0 1 -1]": {"HSE06": -147, "DD-r²SCAN": -149, "r²SCAN": -144}, "[0 1 1]": {"HSE06": -21, "DD-r²SCAN": -19, "r²SCAN": -20}}}}, {"charge": 0, "net_spin_μB": 0, "structure_in_HSE06": {"point_group_within_0.1_Å": "1", "in_words": "One O has 1 O at 1.45 Å and 3 Y at 2.21 to 2.37 Å, and lies 0.85 Å from a site of O, which in the perfect crystal has 4 neighbours at a mean 2.28 Å. One O has 1 O at 1.45 Å, 2 Y at 2.22 to 2.25 Å and 1 Y at 2.45 Å, and lies 0.72 Å from a site of O, which in the perfect crystal has 4 neighbours at a mean 2.28 Å. One O lies between the sites, with 1 O at 1.44 Å, 2 Y at 2.22 to 2.23 Å and 1 Y at 2.40 Å.", "nearest_atoms_Å": ["O 0.03 1.37 -0.29", "O -0.92 0.28 -0.22", "O 0.89 -1.65 0.52", "O -0.06 -2.31 -0.34", "Y -1.58 1.80 -1.75", "Y 1.14 -0.46 -1.33", "Y -1.23 -1.08 1.50", "Y 1.17 -3.66 1.45", "Y 1.28 1.74 1.51"]}, "Bader_charges_and_volumes_in_HSE06": "O -0.77 e and 11.7 Å³; O -0.79 e and 12.4 Å³; O -0.72 e and 10.9 Å³", "elastic_dipole_eV": {"HSE06": [12.3, 14.5, 14.5, -5.4, 3.7, 4.1], "DD-r²SCAN": [12.3, 14.6, 14.7, -5.6, 3.8, 4.1], "r²SCAN": [12.0, 14.2, 14.3, -5.4, 3.8, 4.1]}, "relaxation_volume_Å3": {"HSE06": 14.8, "DD-r²SCAN": 14.2, "r²SCAN": 14.5}, "slopes_of_the_formation_energy": {"meV_per_%_of_biaxial_strain": {"(0 0 1), (0 1 0)": {"HSE06": -126, "DD-r²SCAN": -123, "r²SCAN": -120}, "(1 0 0)": {"HSE06": -170, "DD-r²SCAN": -170, "r²SCAN": -164}}, "meV_per_%_of_strain_under_uniaxial_stress": {"[1 1 0]": {"HSE06": -100, "DD-r²SCAN": -98, "r²SCAN": -96}, "[1 -1 0]": {"HSE06": -1, "DD-r²SCAN": 0, "r²SCAN": 1}, "[1 0 -1]": {"HSE06": -6, "DD-r²SCAN": -5, "r²SCAN": -4}, "[1 0 1]": {"HSE06": -95, "DD-r²SCAN": -96, "r²SCAN": -94}, "[0 1 -1]": {"HSE06": -132, "DD-r²SCAN": -135, "r²SCAN": -131}, "[0 1 1]": {"HSE06": -4, "DD-r²SCAN": -2, "r²SCAN": -1}}}}, {"charge": -2, "net_spin_μB": 0, "structure_in_HSE06": {"point_group_within_0.1_Å": "1", "in_words": "One O has 1 O at 1.45 Å, 2 Y at 2.20 to 2.22 Å and 1 Y at 2.39 Å, and lies 0.86 Å from a site of O, which in the perfect crystal has 4 neighbours at a mean 2.28 Å. One O has 1 O at 1.45 Å and 3 Y at 2.27 to 2.38 Å, and lies 0.70 Å from a site of O, which in the perfect crystal has 4 neighbours at a mean 2.28 Å. One O lies between the sites, with 4 Y at 2.15 to 2.22 Å. The host's other largest moves are Y by 0.36 Å.", "nearest_atoms_Å": ["O -1.24 1.55 -1.09", "O -0.31 0.45 -0.97", "O 1.55 -2.00 2.07", "Y 0.13 -0.98 0.81", "Y 0.37 1.96 -2.54", "Y 0.45 -3.28 3.49", "Y 2.81 -3.26 0.76", "Y -2.47 1.91 0.72", "Y 2.83 -0.53 3.13", "Y -2.26 -0.39 -2.04"]}, "Bader_charges_and_volumes_in_HSE06": "O -0.78 e and 11.7 Å³; O -0.78 e and 12.6 Å³; O -1.42 e and 12.5 Å³", "elastic_dipole_eV": {"HSE06": [15.3, 17.6, 18.5, -4.0, -1.6, -1.1], "DD-r²SCAN": [15.5, 17.8, 18.7, -4.2, -1.8, -1.1], "r²SCAN": [15.0, 17.0, 18.1, -4.1, -1.6, -1.0]}, "relaxation_volume_Å3": {"HSE06": 18.4, "DD-r²SCAN": 17.8, "r²SCAN": 17.9}, "relaxation_volume_with_the_Fermi_level_at_the_conduction_band_Å3": {"HSE06": 9.2, "DD-r²SCAN": 8.4, "r²SCAN": 9.2}, "slopes_of_the_formation_energy": {"meV_per_%_of_biaxial_strain": {"(0 0 1)": {"HSE06": -148, "DD-r²SCAN": -146, "r²SCAN": -137}, "(0 1 0)": {"HSE06": -165, "DD-r²SCAN": -164, "r²SCAN": -160}, "(1 0 0)": {"HSE06": -211, "DD-r²SCAN": -210, "r²SCAN": -200}}, "meV_per_%_of_strain_under_uniaxial_stress": {"[1 1 0], [1 0 1]": {"HSE06": -47, "DD-r²SCAN": -46, "r²SCAN": -44}, "[1 -1 0]": {"HSE06": -72, "DD-r²SCAN": -72, "r²SCAN": -67}, "[1 0 -1]": {"HSE06": -86, "DD-r²SCAN": -87, "r²SCAN": -84}, "[0 1 -1]": {"HSE06": -133, "DD-r²SCAN": -134, "r²SCAN": -129}, "[0 1 1]": {"HSE06": -37, "DD-r²SCAN": -35, "r²SCAN": -32}}}}], "levels": [{"transition": "(+2/+1)", "notes": ["In r²SCAN it lies outside the gap."], "above_the_valence_band_eV": {"HSE06": 0.41, "DD-r²SCAN": 1.02, "r²SCAN": -0.26}, "growth_of_its_distance_from_the_valence_band_meV_per_GPa": {"HSE06": -14, "DD-r²SCAN": -13, "r²SCAN": -11}, "growth_of_its_distance_from_the_conduction_band_meV_per_GPa": {"HSE06": 43, "DD-r²SCAN": 42, "r²SCAN": 38}}, {"transition": "(+1/0)", "above_the_valence_band_eV": {"HSE06": 0.88, "DD-r²SCAN": 1.48, "r²SCAN": 0.14}, "growth_of_its_distance_from_the_valence_band_meV_per_GPa": {"HSE06": -17, "DD-r²SCAN": -16, "r²SCAN": -14}, "growth_of_its_distance_from_the_conduction_band_meV_per_GPa": {"HSE06": 46, "DD-r²SCAN": 45, "r²SCAN": 41}}, {"transition": "(0/-2)", "above_the_valence_band_eV": {"HSE06": 1.92, "DD-r²SCAN": 2.56, "r²SCAN": 1.08}, "growth_of_its_distance_from_the_valence_band_meV_per_GPa": {"HSE06": 11, "DD-r²SCAN": 11, "r²SCAN": 11}, "growth_of_its_distance_from_the_conduction_band_meV_per_GPa": {"HSE06": 18, "DD-r²SCAN": 18, "r²SCAN": 17}}], "agreement_of_the_methods": "Each of the defect's volumes and slopes has 3 methods. Of the 44 that aren't close to zero, they agree on every sign, and their range is a median 7% of the largest size. They agree on the order of the charges' volumes.", "series_in_HSE06": {"hydrostatic_pressure": {"volume_change_%": [-1.5, 0.0, 1.5], "pressure_GPa": [2.31, 0.0, -2.16], "band_gap_eV": [5.75, 5.685, 5.621], "charge_+2": {"change_in_formation_energy_meV": [274, 0, -273], "the_same_at_the_conduction_band_meV": [404, 0, -401], "mean_distance_from_O_to_its_1_nearest_O_Å": [1.308, 1.309, 1.309]}, "charge_+1": {"change_in_formation_energy_meV": [246, 0, -241], "the_same_at_the_conduction_band_meV": [311, 0, -305], "mean_distance_from_O_to_its_1_nearest_O_Å": [1.398, 1.399, 1.4]}, "charge_0": {"change_in_formation_energy_meV": [210, 0, -203], "mean_distance_from_O_to_its_1_nearest_O_Å": [1.441, 1.442, 1.444]}, "charge_-2": {"change_in_formation_energy_meV": [260, 0, -253], "mean_distance_from_O_to_its_1_nearest_O_Å": [1.449, 1.45, 1.451], "mean_distance_from_O_to_its_4_nearest_Y_Å": [2.191, 2.198, 2.205]}, "(+2/+1)_above_the_valence_band_eV": [0.382, 0.411, 0.442], "(+1/0)_above_the_valence_band_eV": [0.847, 0.883, 0.921], "(0/-2)_above_the_valence_band_eV": [1.948, 1.923, 1.898]}, "biaxial_strain_on_(0 0 1)_unless_another_is_named": {"strain_%": [-2.0, -1.0, 0.0, 1.0, 2.0], "stress_GPa": [-4.82, -2.34, 0.0, 2.22, 4.31], "volume_change_per_unit_strain": 1.02, "band_gap_eV": [5.732, 5.714, 5.685, 5.617, 5.537], "rise_of_the_valence_top_beyond_its_mean_slope_meV": [33, 13, 0, 23, 56], "charge_+2": {"plane": ["(0 0 1)", "(0 0 1)", null, "(1 0 0)", "(1 0 0)"], "change_in_formation_energy_meV": [359, 179, 0, -176, -340], "the_same_at_the_conduction_band_meV": [452, 236, 0, -312, -636], "mean_distance_from_O_to_its_1_nearest_O_Å": [1.309, 1.309, 1.309, 1.309, 1.31]}, "charge_+1": {"plane": ["(0 1 0)", "(0 1 0)", null, "(1 0 0)", "(1 0 0)"], "change_in_formation_energy_meV": [286, 144, 0, -187, -364], "the_same_at_the_conduction_band_meV": [333, 173, 0, -256, -513], "mean_distance_from_O_to_its_1_nearest_O_Å": [1.398, 1.399, 1.399, 1.401, 1.403]}, "charge_0": {"plane": ["(0 1 0)", "(0 1 0)", null, "(1 0 0)", "(1 0 0)"], "change_in_formation_energy_meV": [254, 126, 0, -169, -334], "mean_distance_from_O_to_its_1_nearest_O_Å": [1.44, 1.441, 1.442, 1.444, 1.446]}, "charge_-2": {"plane": ["(0 0 1)", "(0 0 1)", null, "(1 0 0)", "(1 0 0)"], "change_in_formation_energy_meV": [256, 128, 0, -245, -495], "mean_distance_from_O_to_its_1_nearest_O_Å": [1.452, 1.45, 1.45, 1.452, 1.453], "mean_distance_from_O_to_its_4_nearest_Y_Å": [2.188, 2.193, 2.198, 2.203, 2.208]}, "(+2/+1)_above_the_valence_band_eV": [0.338, 0.376, 0.411, 0.399, 0.386], "(+1/0)_above_the_valence_band_eV": [0.852, 0.866, 0.883, 0.902, 0.914], "(0/-2)_above_the_valence_band_eV": [1.924, 1.924, 1.923, 1.885, 1.843]}, "uniaxial_stress_along_[1 1 0]_unless_another_is_named": {"strain_%": [-1.0, 0.0, 1.0], "stress_GPa": [-1.86, 0.0, 1.8], "volume_change_per_unit_strain": 0.41, "band_gap_eV": [5.696, 5.685, 5.658], "rise_of_the_valence_top_beyond_its_mean_slope_meV": [5, 0, 8], "charge_+2": {"direction": ["[1 -1 0]", null, "[0 1 -1]"], "change_in_formation_energy_meV": [32, 0, -133], "the_same_at_the_conduction_band_meV": [53, 0, -188], "mean_distance_from_O_to_its_1_nearest_O_Å": [1.309, 1.309, 1.309]}, "charge_+1": {"direction": ["[1 -1 0]", null, "[0 1 -1]"], "change_in_formation_energy_meV": [15, 0, -137], "the_same_at_the_conduction_band_meV": [26, 0, -164], "mean_distance_from_O_to_its_1_nearest_O_Å": [1.399, 1.399, 1.4]}, "charge_0": {"direction": ["[1 -1 0]", null, "[0 1 -1]"], "change_in_formation_energy_meV": [1, 0, -129], "mean_distance_from_O_to_its_1_nearest_O_Å": [1.443, 1.442, 1.444]}, "charge_-2": {"direction": ["[0 1 1]", null, "[0 1 -1]"], "change_in_formation_energy_meV": [26, 0, -145], "mean_distance_from_O_to_its_1_nearest_O_Å": [1.45, 1.45, 1.452], "mean_distance_from_O_to_its_4_nearest_Y_Å": [2.196, 2.198, 2.2]}, "(+2/+1)_above_the_valence_band_eV": [0.394, 0.411, 0.407], "(+1/0)_above_the_valence_band_eV": [0.869, 0.883, 0.892], "(0/-2)_above_the_valence_band_eV": [1.935, 1.923, 1.915]}}, "run_times": ["HSE06 relaxation and search for lower states of the perfect supercell, in the DFT code (160 atoms): 39 s on one H200.", "HSE06 relaxation and search for lower states, in the DFT code, 3 runs (162 atoms): 1,668 to 5,046 s each on 16 vCPUs (AMD EPYC, AMD EPYC 9755, Intel Xeon).", "HSE06 relaxations and searches for lower states under strain of the perfect supercell, in the DFT code, 5 runs (160 atoms): 62 to 134 s each on one H200.", "HSE06 relaxations and searches for lower states under strain of the perfect supercell, in the DFT code, 2 runs (160 atoms): 76 to 123 s each on one H100.", "HSE06 relaxations and searches for lower states under strain, in the DFT code, 3 runs (162 atoms): 11,324 to 17,425 s each on 16 vCPUs (AMD EPYC, Intel Xeon).", "HSE06 relaxation and search for lower states, in the DFT code (162 atoms): 58 s on one H100.", "HSE06 relaxations and searches for lower states under strain, in the DFT code (162 atoms): 302 s on one H100.", "DD-r²SCAN relaxation and search for lower states of the perfect supercell, in the DFT code (160 atoms): 51 s on one H200.", "DD-r²SCAN relaxation and search for lower states, in the DFT code, 4 runs (162 atoms): 60 to 93 s each on one H100.", "r²SCAN relaxation and search for lower states of the perfect supercell, in the DFT code (160 atoms): 117 s on 16 vCPUs (AMD EPYC).", "r²SCAN relaxation and search for lower states, in the DFT code, 4 runs (162 atoms): 210 to 510 s each on 16 vCPUs (Intel Xeon)."]}